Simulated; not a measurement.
{"formula": "La5Al2Se2", "space_group": "Cmce", "property": "magnetic ground state among collinear orders", "method": {"name": "r²SCAN+rVV10", "program": "dft", "known_error": "On metals with no moment on V to Ni or in an f shell in our tests, it told rightly whether a magnet has a net moment or is an antiferromagnet in 4 of 7, gave moments to 7 of 18 that have no magnetic order, and made weak magnets' moments several times too large. Its competing phases and elements may have used any of our builds. Put on one zero, their energies agreed within 0.13 meV per atom in nine of ten, but about one magnetic run in fifty ended in another state."}, "notes": ["The moments are spins alone, and a site's is that within a sphere whose radius is about 0.4 of its atom's shortest bond.", "A label such as La1 counts that element's sites, in the structure's order.", "This is the lowest state found from seven collinear starts."], "caution": "Some of these results are doubtful; see the notes after them.", "structure": {"cell": {"a": 15.641, "b": 8.113, "c": 8.21}, "sites": [["La", "4a", 0, 0, 0], ["La", "16g", 0.1438, 0.1728, 0.3347], ["Al", "8f", 0, 0.1158, 0.6147], ["Se", "8d", 0.1964, 0, 0]], "relaxed_in": "r²SCAN+rVV10", "starting_structure": "a guess, made by putting other elements into a known structure and scaling its cell"}, "values": {"magnetic_order": "ferromagnetic", "kind_of_order_is_decided_in_this_method": false, "net_moment_μB_per_formula_unit": 0.82, "magnetisation_T": 0.037, "site_moments_μB": {"La1": 0.09, "La2": 0.06}, "spin_polarisation_at_fermi_level_percent": -7}, "ground_state": {"method": "r²SCAN+rVV10", "program": "dft", "energy_above_hull_meV_per_atom": 83}, "notes_on_the_results": {"notes": ["Its moments are too faint for the states to be ranked, so the kind of order isn't decided.", "The polarisation is averaged over about 0.1 eV, and is negative since it favours the minority spin.", "The pairs that Se bridges at over 140° are La–Se–La at 5.90 to 6.17 Å (142 to 150°). DFT often gives a metal weak moments that the real one lacks, so this one's may not be real."]}}